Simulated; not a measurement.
{"formula": "LaPt3Sb", "space_group": "I4mm", "property": "Bader charges", "method": {"name": "r²SCAN, with Bader's analysis of the density", "program": "our DFT code", "known_error": "In our tests on over 100 crystals, our DFT code's and VASP's mean charges of an element differed by 0.01 e in the median, and by about 0.3 e at most, in perchlorates, where our DFT code's match a calculation with all the electrons."}, "notes": ["Sites are numbered by element in the order of the structure's list, and are given only where an element's atoms differ by 0.05 e or more.", "A Bader charge is not an oxidation state: in a salt it's usually smaller, and in an alloy it also counts how the atoms share the space.", "Our own script averages the atoms' charges, and gives any maximum of the density on a bond between two like atoms of a non-metal or metalloid to those atoms.", "Electrons between the atoms, as in an electride, count as an atom's unless the density has a maximum there.", "The values leave out spin–orbit coupling."], "caution": "The crystal's structure or ground state is in some doubt; see the notes after the results.", "values": {"mean_charges_e": {"La": 1.68, "Pt": -0.72, "Sb": 0.47}, "charges_of_unlike_sites_e": {"Pt1": -0.93, "Pt2": -0.61}, "mean_basin_volumes_Å3": {"La": 20.8, "Pt": 21.3, "Sb": 20.2}}, "structure": {"cell": {"a": 4.22, "c": 11.795}, "sites": [["La", "2a", 0, 0, 0], ["Pt", "2a", 0, 0, 0.4294], ["Pt", "4b", 0, 0.5, 0.2773], ["Sb", "2a", 0, 0, 0.6461]], "relaxed_in": "r²SCAN", "starting_structure": "a guess, made by putting other elements into a known structure and scaling its cell"}, "ground_state": {"method": "r²SCAN", "program": "our DFT code", "energy_above_hull_meV_per_atom": 78, "magnetic_order": "none"}, "notes_on_the_results": {"notes": ["The remaining notes are on the crystal's structure and ground state.", "The crystal's relaxation moved far from the starting structure."]}, "run_times": {"this_property": ["Our DFT code, r²SCAN single point with Bader charges (5 atoms, 864 k-points): 24 s on 4 vCPUs (AMD EPYC)."]}}